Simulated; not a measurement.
{"formula": "Sr2BeGe2O7", "space_group": "P-42_1m", "property": "effective masses", "method": {"name": "r²SCAN without spin–orbit coupling or phonons, as the bare bands' conductivity masses, averaged over each edge's carriers at 300 K", "program": "The DFT code and BoltzTraP2 26.3.1", "known_error": "We have no test on bands as narrow as its holes', whose masses depend strongly on the functional, and whose real carriers often hop as small polarons, while in our tests the electrons' masses of 12 semiconductors were 8% off HSE06's."}, "notes": ["A carrier's mass is the harmonic mean over directions.", "The distance to the next band is the least at one k-point, among the states within 0.1 eV of the edge.", "Coordinates of k are in the reciprocal axes of the conventional cell.", "The remaining notes are on the crystal's structure and ground state.", "The gap in r²SCAN is typically 20 to 30% too narrow, by our tests."], "values": {"electron_mass_mₑ": 0.45, "electron_density_of_states_mass_mₑ": 0.44, "effective_density_of_conduction_states_at_300_K_per_cm3": 7.3e+18, "conduction_bottom_at": "Γ", "distance_to_the_next_conduction_band_eV": 1.85, "hole_mass_mₑ": 5.5, "hole_masses_by_direction_mₑ": {"in the ab plane": 4.2, "along c": 16}, "hole_density_of_states_mass_mₑ": 13, "effective_density_of_valence_states_at_300_K_per_cm3": 1.2e+21, "valence_top_at": "near k = (0.27, 0.27, 0.47)", "distance_to_the_next_valence_band_eV": 0.0}, "structure": {"cell": {"a": 7.732, "c": 5.377}, "sites": [["Sr", "4e", 0.1643, 0.6643, 0.4884], ["Be", "2a", 0, 0, 0], ["Ge", "4e", 0.3501, 0.8501, 0.0285], ["O", "2c", 0, 0.5, 0.8323], ["O", "4e", 0.3615, 0.8615, 0.7089], ["O", "8f", 0.0849, 0.157, 0.8261]], "relaxed_in": "r²SCAN", "starting_structure": "a guess, made by putting other elements into another crystal's structure, and relaxing or resizing it with learned potentials"}, "ground_state": {"method": "r²SCAN", "program": "dft", "energy_above_hull_meV_per_atom": 0, "magnetic_order": "none"}, "run_times": {"this_property": ["r²SCAN single point with band energies, 6 runs (24 atoms, 45 k-points): from 24 s (bands at 247 k-points) to 43 s (bands at 320 k-points) on 16 vCPUs, summing to 3.5 min.", "r²SCAN single point with band energies (24 atoms, 45 k-points, bands at 1 k-point): 15 s on 4 vCPUs (AMD EPYC).", "BoltzTraP2, band interpolation and Boltzmann transport (24 atoms, 7 bands, 578 irreducible k-points): 10 s on 4 vCPUs (Intel Xeon).", "Together these used 58 vCPU-minutes."]}}